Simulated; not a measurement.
{"material": "P4/nmm Ta₂Se(001) on Fm-3m PbS(100)", "family": "metals on semiconductors and insulators", "design": {"substrate": "PbS", "film": "Ta2Se", "fit": 1}, "method": "One abrupt interface between two stoichiometric slabs in vacuum, at 0 K, with the film strained to the substrate. Indices are on the axes of each space group's standard setting. Each crystal was relaxed beforehand in r²SCAN+rVV10 in VASP. The learned potential PET-MAD ranked its faces and endings, and with D3 chose the arrangement, and but for magnetic metals and some other magnets set the film's thinning and inner displacements and each slab's far face, which DFT holds as they are. r²SCAN+rVV10 in our DFT code (PAW, 480 eV, dipole correction) relaxed up to 6 Å on each side of the interface, and the same atoms of each slab alone, for up to three pairs of endings. The values are those of the pair with the highest work of separation less the cost of its two cuts, which is the potential's less what the bare slabs gain in DFT. Band edges are those of the unstrained bulk crystals in HSE06, plus any spin–orbit shift, lined up by the atoms' potentials in each slab's middle, and followed to the interface along any field there. The spin–orbit shifts of PbS are HSE06's own, on that build. They're how far the whole zone's edges move, against the mean potential, when the coupling is turned on.", "check_against_measurements": {"summary": "The barriers were compared with published measurements on 249 pairs, whatever face was measured and with a pair's two barriers related by its measured gap, and were 0.45 eV off for electrons and 0.53 for holes (root mean square), with the largest misses on wide gaps. Their differences between two substrates under one metal beat predicting none, though for electrons only narrowly without the gaps of over 5 eV, but those between two metals on one substrate didn't: they were 0.44 eV off against 0.38, though 70% of those measured at 0.2 eV or more had the right sign. The works were compared with those of 62 pairs, mostly from liquid drops on ceramics or glass and then raised by 28% (the median by which the solid metals' calculated surface energies exceed their liquids' measured surface tensions), and were 0.76 J/m² too high on average, most of all on nitrides, SiC and diamond, and their differences were worse than predicting none (1.04 against 0.54 J/m²). The dipole is unchecked. Where two metals' barriers were calculated to differ by 0.65 eV or more, the measured difference was typically a third of that, so a ranking of metals is the calculation's, and may not hold in real contacts. The 25 electron barriers that were calculated at 0.6 eV or less, with 1.5 eV or more for holes, were 0.5 eV too low on average. About a fifth of the library was added after this comparison: most of its magnets, ordered alloys and semimetals, every crystal of over 24 atoms, and those with Pr, Nd or a noble gas. Eleven electron barriers with those metals, seven of them Cr's, were then 0.77 eV off, or 0.43 without Cr on BN, which was 2.2 eV too low. Three more were stopped unfinished.", "properties": {"electron barrier": {"bar": "missed, with an error in a change of substrate of 0.63 eV, against a bar of 0.40 and 1.31 for predicting no change", "least_change_taken_as_resolved": "0.65 eV"}, "hole barrier": {"bar": "missed, with an error in a change of substrate of 0.80 eV, against a bar of 0.40 and 1.71 for predicting no change", "least_change_taken_as_resolved": "0.8 eV"}}, "failed": {"a barrier's change between two metals on one substrate": "an error of 0.44 eV, against a bar of 0.40 and 0.38 for predicting no change", "work of separation": "an error in a change of 1.04 J/m², against a bar of 0.45 and 0.54 for predicting no change"}}, "known_limit": "Against measurements of liquid metals on crystals with a gap, this method's works of separation did worse than predicting no change. They are those of ideal, clean faces, and can be many times the measured ones, above all on diamond, SiC and nitrides. Our DFT code often warns that a k-mesh, which is shifted off Γ, lacks the crystal's symmetry. For 107 bulk crystals with that warning, the HSE06 gaps were within 0.1 eV of VASP's. Its effect on the slabs is untested.", "warnings": ["Nothing tests how far the two crystals would react in time, or whether this interface could be grown. Other faces, endings or oxygen contents can give very different values."], "caution": "Some of these results are doubtful; see the notes after them.", "substrate": {"formula": "PbS", "space_group": "Fm-3m", "lattice_lengths_A": [5.944, 5.944, 5.944], "face": "(100)", "cells_in_the_ending": 1, "outer_planes_before_relaxing": "PbS, PbS at 3.0 Å", "on_the_relaxed_bare_face": "each element's outermost atom lies at a depth of 0.0 Å for Pb and 0.0 Å for S", "hse06_gap_eV": 0.3, "r2scan_rvv10_gap_without_spin_orbit_coupling_eV": 0.59, "spin_orbit_coupling_included": true, "bare_ionisation_energy_eV": 4.4, "bare_electron_affinity_eV": 4.1}, "film": {"formula": "Ta2Se", "space_group": "P4/nmm", "lattice_lengths_A": [3.366, 3.366, 9.98], "face": "(001)", "cells_in_the_ending": 1, "outer_planes_before_relaxing": "Se, Ta at 1.2 Å, Ta at 2.8 Å", "on_the_relaxed_bare_face": "each element's outermost atom lies at a depth of 0.0 Å for Se and 1.2 Å for Ta", "note": "The lattice lengths are the unstrained crystal's, and the bare levels the strained film's.", "bare_work_function_eV": 3.69}, "fit": "8 cells of Ta₂Se(001) on 5 of PbS(100), with [1-10] along [01-3], in 88.3 Å² and 176 atoms; the film is strained by −1.3% and −1.3% in the plane and +1.4% along its normal", "values": {"electron_barrier_eV": null, "hole_barrier_eV": null, "work_of_separation_J_per_m2": 0.43, "shortest_distance_across_A": 3.35, "interface_dipole_eV": null}, "standard_errors": {"electron_barrier_eV": null, "hole_barrier_eV": null, "interface_dipole_eV": null}, "definitions": {"electron_barrier_eV": "The substrate's conduction edge less the Fermi level.", "hole_barrier_eV": "The Fermi level less the substrate's valence edge.", "work_of_separation_J_per_m2": "The energy to part the interface into two relaxed slabs, with the film still strained.", "shortest_distance_across_A": "The shortest distance between an atom of the substrate and one of the film.", "interface_dipole_eV": "How far joining raises the film's levels against the substrate's, from where a common vacuum level puts them.", "standard_errors": "Rough allowances for tied endings, a field in a slab, charge in r²SCAN's bands or a semimetal's gap on the k-mesh. They aren't statistical, and leave out the method's own error."}, "search": ["the learned potential PET-MAD, with D3's dispersion, relaxed 32 placings, and has a work of separation of 0.45 J/m² for this one", "PbS ends, before relaxing and in one cell of its face, in PbS, PbS at 3.0 Å", "Ta₂Se ends, before relaxing and in one cell of its face, in Se, Ta at 1.2 Å, Ta at 2.8 Å"], "other_endings": [], "bonding": "shortest distance across 3.35 Å (Se–Pb, the film's atom first); contacts within 1.17 times their covalent radii and 0.7 Å of both atoms' shortest: none", "structure": {"cell_A": [[4.203, 8.407, 0.0], [-8.407, 4.203, 0.0], [0.0, 0.0, 56.0]], "symbols": "Pb S Pb S Pb S Pb S Pb S Pb S Pb S Pb S Pb S Pb S Pb S Pb S Pb S Pb S Pb S Pb S Pb S Pb S Pb S Pb S Pb S Pb S Pb S Pb S Pb S Pb S Pb S Pb S Pb S Pb S Pb S Pb S Pb S Pb S Pb S Pb S Pb S Pb S Pb S Pb S Se Ta Ta Ta Ta Se Se Ta Ta Ta Ta Se Se Ta Ta Ta Ta Se Se Ta Ta Ta Ta Se Se Ta Ta Ta Ta Se Se Ta Ta Ta Ta Se Se Ta Ta Ta Ta Se Se Ta Ta Ta Ta Se Se Ta Ta Ta Ta Se Se Ta Ta Ta Ta Se Se Ta Ta Ta Ta Se Se Ta Ta Ta Ta Se Se Ta Ta Ta Ta Se Se Ta Ta Ta Ta Se Se Ta Ta Ta Ta Se Se Ta Ta Ta Ta Se", "substrate_atoms": 80, "positions_from_the_learned_potential_A": [[-2.1, 6.31, 7.33], [-4.2, 4.21, 7.38], [-4.2, 4.2, 10.15], [-2.1, 6.3, 10.11], [-2.1, 6.3, 13.26], [-4.2, 4.2, 13.26], [-4.2, 4.2, 16.23], [-2.1, 6.3, 16.23], [-2.1, 6.3, 19.2], [-4.2, 4.2, 19.2], [-4.2, 4.2, 22.18], [-2.1, 6.3, 22.18], [-2.11, 6.31, 25.28], [-4.2, 4.2, 25.27], [-4.22, 4.2, 28.1], [-2.11, 6.31, 28.07], [-2.1, 10.51, 7.33], [-4.2, 8.41, 7.38], [-4.2, 8.4, 10.15], [-2.1, 10.51, 10.11], [-2.1, 10.51, 13.26], [-4.2, 8.41, 13.26], [-4.2, 8.41, 16.23], [-2.1, 10.51, 16.23], [-2.1, 10.51, 19.2], [-4.2, 8.41, 19.2], [-4.2, 8.41, 22.18], [-2.1, 10.51, 22.18], [-2.11, 10.5, 25.27], [-4.21, 8.41, 25.32], [-4.19, 8.39, 28.14], [-2.1, 10.51, 28.04], [-6.3, 6.31, 7.33], [-8.4, 4.21, 7.38], [-4.2, 12.61, 10.15], [-6.3, 6.3, 10.11], [-6.3, 6.3, 13.26], [0.0, 0.0, 13.26], [0.0, 0.0, 16.23], [-6.3, 6.3, 16.23], [-6.3, 6.3, 19.2], [0.0, 0.0, 19.2], [0.0, 0.0, 22.18], [-6.3, 6.3, 22.18], [-6.31, 6.31, 25.26], [0.0, 0.01, 25.36], [4.18, 8.41, 28.16], [-6.3, 6.31, 28.04], [2.11, 6.31, 7.33], [0.01, 4.21, 7.38], [0.0, 4.2, 10.15], [2.11, 6.3, 10.11], [2.1, 6.3, 13.26], [0.0, 4.2, 13.26], [0.0, 4.2, 16.23], [2.1, 6.3, 16.23], [2.1, 6.3, 19.2], [0.0, 4.2, 19.2], [0.0, 4.2, 22.18], [2.1, 6.3, 22.18], [2.1, 6.31, 25.27], [-0.0, 4.21, 25.28], [-0.0, 4.18, 28.11], [2.08, 6.32, 28.04], [-2.1, 2.1, 7.33], [0.01, 8.41, 7.38], [0.0, 8.4, 10.15], [-2.1, 2.1, 10.11], [-2.1, 2.1, 13.26], [0.0, 8.41, 13.26], [0.0, 8.41, 16.23], [-2.1, 2.1, 16.23], [-2.1, 2.1, 19.2], [0.0, 8.41, 19.2], [0.0, 8.41, 22.18], [-2.1, 2.1, 22.18], [-2.1, 2.1, 25.27], [-0.0, 8.41, 25.32], [-0.01, 8.39, 28.15], [-2.1, 2.13, 28.05], [-5.65, 5.02, 48.67], [-2.49, 11.32, 47.44], [-5.64, 5.01, 45.81], [-2.49, 11.32, 44.28], [-5.64, 5.01, 42.63], [-2.49, 11.32, 41.39], [-5.64, 5.01, 38.59], [-2.49, 11.32, 37.35], [-5.64, 5.01, 35.7], [-2.49, 11.32, 34.17], [-5.65, 5.02, 32.54], [-2.5, 11.33, 31.32], [-3.55, 9.22, 48.67], [-4.6, 7.11, 47.44], [-3.54, 9.22, 45.81], [-4.59, 7.12, 44.28], [-3.54, 9.22, 42.63], [-4.59, 7.12, 41.39], [-3.54, 9.22, 38.59], [-4.59, 7.12, 37.35], [-3.54, 9.22, 35.7], [-4.59, 7.12, 34.17], [-3.54, 9.22, 32.55], [-4.6, 7.12, 31.3], [-0.39, 10.27, 48.67], [-1.44, 8.17, 47.44], [-0.39, 10.27, 45.81], [-1.44, 8.17, 44.28], [-0.39, 10.27, 42.63], [-1.44, 8.17, 41.39], [-0.39, 10.27, 38.59], [-1.44, 8.17, 37.35], [-0.39, 10.27, 35.7], [-1.44, 8.17, 34.17], [-0.39, 10.27, 32.54], [-1.45, 8.18, 31.29], [-1.44, 2.91, 48.67], [1.71, 9.22, 47.44], [-1.44, 2.91, 45.81], [1.71, 9.22, 44.28], [-1.44, 2.91, 42.63], [1.71, 9.22, 41.39], [-1.44, 2.91, 38.59], [1.71, 9.22, 37.35], [-1.44, 2.91, 35.7], [1.71, 9.22, 34.17], [-1.44, 2.91, 32.54], [1.71, 9.21, 31.3], [-2.49, 6.07, 48.67], [-3.54, 3.96, 47.44], [-2.49, 6.07, 45.81], [-3.54, 3.96, 44.28], [-2.49, 6.07, 42.63], [-3.54, 3.96, 41.39], [-2.49, 6.06, 38.59], [-3.54, 3.96, 37.35], [-2.49, 6.07, 35.7], [-3.54, 3.97, 34.18], [-2.49, 6.07, 32.54], [-3.54, 3.96, 31.32], [0.66, 7.12, 48.67], [-0.39, 5.01, 47.44], [0.66, 7.12, 45.81], [-0.39, 5.01, 44.28], [0.66, 7.12, 42.63], [-0.39, 5.01, 41.39], [0.66, 7.12, 38.59], [-0.39, 5.01, 37.35], [0.66, 7.12, 35.7], [-0.39, 5.01, 34.17], [0.66, 7.12, 32.55], [-0.39, 5.02, 31.31], [3.81, 8.17, 48.67], [2.76, 6.06, 47.44], [3.81, 8.17, 45.81], [2.76, 6.06, 44.28], [3.81, 8.17, 42.63], [2.76, 6.07, 41.39], [3.81, 8.17, 38.59], [2.76, 6.07, 37.35], [3.81, 8.17, 35.7], [2.76, 6.06, 34.17], [3.81, 8.17, 32.55], [2.76, 6.07, 31.33], [1.71, 3.97, 48.67], [0.66, 1.86, 47.44], [1.71, 3.96, 45.81], [0.66, 1.86, 44.28], [1.71, 3.96, 42.63], [0.66, 1.86, 41.39], [1.71, 3.96, 38.59], [0.66, 1.86, 37.35], [1.71, 3.96, 35.7], [0.66, 1.86, 34.17], [1.71, 3.96, 32.54], [0.65, 1.87, 31.3]], "relaxed_positions_A": [[-2.1, 6.31, 7.33], [-4.2, 4.21, 7.38], [-4.2, 4.2, 10.15], [-2.1, 6.3, 10.11], [-2.1, 6.3, 13.26], [-4.2, 4.2, 13.26], [-4.2, 4.2, 16.23], [-2.1, 6.3, 16.23], [-2.1, 6.3, 19.2], [-4.2, 4.2, 19.2], [-4.2, 4.2, 22.18], [-2.1, 6.3, 22.18], [-2.1, 6.31, 25.25], [-4.2, 4.21, 25.25], [-4.22, 4.21, 28.04], [-2.12, 6.3, 28.08], [-2.1, 10.51, 7.33], [-4.2, 8.41, 7.38], [-4.2, 8.4, 10.15], [-2.1, 10.51, 10.11], [-2.1, 10.51, 13.26], [-4.2, 8.41, 13.26], [-4.2, 8.41, 16.23], [-2.1, 10.51, 16.23], [-2.1, 10.51, 19.2], [-4.2, 8.41, 19.2], [-4.2, 8.41, 22.18], [-2.1, 10.51, 22.18], [-2.11, 10.51, 25.24], [-4.2, 8.4, 25.3], [-4.19, 8.4, 28.09], [-2.1, 10.5, 28.04], [-6.3, 6.31, 7.33], [-8.4, 4.21, 7.38], [-4.2, 12.61, 10.15], [-6.3, 6.3, 10.11], [-6.3, 6.3, 13.26], [0.0, 0.0, 13.26], [0.0, 0.0, 16.23], [-6.3, 6.3, 16.23], [-6.3, 6.3, 19.2], [0.0, 0.0, 19.2], [0.0, 0.0, 22.18], [-6.3, 6.3, 22.18], [-6.31, 6.3, 25.25], [-0.0, 0.0, 25.33], [4.18, 8.4, 28.12], [-6.3, 6.3, 28.05], [2.11, 6.31, 7.33], [0.01, 4.21, 7.38], [0.0, 4.2, 10.15], [2.11, 6.3, 10.11], [2.1, 6.3, 13.26], [0.0, 4.2, 13.26], [0.0, 4.2, 16.23], [2.1, 6.3, 16.23], [2.1, 6.3, 19.2], [0.0, 4.2, 19.2], [0.0, 4.2, 22.18], [2.1, 6.3, 22.18], [2.1, 6.31, 25.25], [-0.01, 4.2, 25.26], [-0.0, 4.18, 28.06], [2.08, 6.32, 28.04], [-2.1, 2.1, 7.33], [0.01, 8.41, 7.38], [0.0, 8.4, 10.15], [-2.1, 2.1, 10.11], [-2.1, 2.1, 13.26], [0.0, 8.41, 13.26], [0.0, 8.41, 16.23], [-2.1, 2.1, 16.23], [-2.1, 2.1, 19.2], [0.0, 8.41, 19.2], [0.0, 8.41, 22.18], [-2.1, 2.1, 22.18], [-2.1, 2.1, 25.25], [-0.01, 8.41, 25.29], [-0.0, 8.39, 28.09], [-2.09, 2.12, 28.06], [-5.65, 5.02, 48.69], [-2.49, 11.32, 47.46], [-5.64, 5.02, 45.83], [-2.49, 11.32, 44.3], [-5.65, 5.02, 42.65], [-2.49, 11.32, 41.41], [-5.65, 5.02, 38.61], [-2.49, 11.32, 37.37], [-5.65, 5.02, 35.72], [-2.49, 11.32, 34.19], [-5.65, 5.02, 32.56], [-2.49, 11.32, 31.32], [-3.55, 9.22, 48.69], [-4.6, 7.12, 47.46], [-3.54, 9.22, 45.83], [-4.59, 7.12, 44.3], [-3.54, 9.22, 42.65], [-4.6, 7.12, 41.41], [-3.54, 9.22, 38.61], [-4.59, 7.12, 37.37], [-3.54, 9.22, 35.72], [-4.59, 7.12, 34.18], [-3.54, 9.23, 32.55], [-4.6, 7.11, 31.31], [-0.39, 10.27, 48.69], [-1.44, 8.17, 47.46], [-0.39, 10.27, 45.83], [-1.44, 8.17, 44.3], [-0.39, 10.27, 42.65], [-1.44, 8.17, 41.41], [-0.39, 10.27, 38.61], [-1.44, 8.17, 37.37], [-0.39, 10.27, 35.72], [-1.44, 8.17, 34.18], [-0.39, 10.27, 32.55], [-1.45, 8.17, 31.31], [-1.44, 2.92, 48.69], [1.71, 9.22, 47.46], [-1.44, 2.91, 45.83], [1.71, 9.22, 44.3], [-1.44, 2.91, 42.65], [1.71, 9.22, 41.41], [-1.44, 2.91, 38.61], [1.71, 9.22, 37.37], [-1.44, 2.91, 35.72], [1.71, 9.22, 34.19], [-1.45, 2.91, 32.56], [1.71, 9.21, 31.31], [-2.5, 6.07, 48.69], [-3.55, 3.96, 47.46], [-2.49, 6.07, 45.83], [-3.54, 3.96, 44.3], [-2.49, 6.07, 42.65], [-3.54, 3.97, 41.41], [-2.49, 6.07, 38.61], [-3.54, 3.97, 37.37], [-2.49, 6.07, 35.72], [-3.55, 3.97, 34.18], [-2.49, 6.07, 32.56], [-3.54, 3.96, 31.32], [0.66, 7.12, 48.69], [-0.39, 5.01, 47.46], [0.66, 7.12, 45.83], [-0.39, 5.02, 44.3], [0.66, 7.12, 42.65], [-0.39, 5.02, 41.41], [0.66, 7.12, 38.61], [-0.39, 5.02, 37.37], [0.66, 7.12, 35.72], [-0.39, 5.02, 34.18], [0.66, 7.11, 32.55], [-0.39, 5.02, 31.31], [3.81, 8.17, 48.69], [2.76, 6.06, 47.46], [3.81, 8.17, 45.83], [2.76, 6.07, 44.3], [3.81, 8.17, 42.65], [2.76, 6.07, 41.41], [3.81, 8.17, 38.61], [2.76, 6.07, 37.37], [3.81, 8.17, 35.72], [2.76, 6.07, 34.19], [3.81, 8.17, 32.55], [2.76, 6.06, 31.32], [1.71, 3.97, 48.69], [0.66, 1.86, 47.46], [1.71, 3.97, 45.83], [0.66, 1.86, 44.3], [1.71, 3.97, 42.65], [0.66, 1.86, 41.41], [1.71, 3.96, 38.61], [0.66, 1.86, 37.37], [1.71, 3.97, 35.72], [0.66, 1.86, 34.19], [1.71, 3.96, 32.55], [0.66, 1.87, 31.31]], "largest_force_eV_per_A": 0.058}, "notes_on_the_results": {"warnings": ["Spin–orbit coupling may close or invert PbS's gap, so its edges may be out by a few tenths of an eV.", "The comparison with measurements had no search of the whole zone, and took every spin–orbit shift from r²SCAN, so it doesn't test how the edges of PbS are found here."], "why_null": "Values of electron_barrier_eV, hole_barrier_eV and interface_dipole_eV that aren't known to be sound are left out."}, "run_times": ["structure search with the learned potential PET-MAD and D3 (176 atoms): 190 s on 16 vCPUs (AMD EPYC).", "r²SCAN+rVV10 potentials and edges of a bulk crystal in our DFT code (2 atoms): 5 s on 16 vCPUs (AMD EPYC).", "HSE06 band edges of a bulk crystal in our DFT code (2 atoms): 8 s on 16 vCPUs (AMD EPYC).", "r²SCAN+rVV10 relaxation of a slab in our DFT code, 3 runs (80 to 176 atoms): 26 to 522 s each on 16 vCPUs (AMD EPYC, Intel Xeon).", "r²SCAN+rVV10 single point of a slab in our DFT code (176 atoms): 381 s on 60 vCPUs (Intel Xeon).", "r²SCAN+rVV10 single point of a slab in our DFT code, 2 runs (80 to 96 atoms): 62 to 171 s each on 16 vCPUs (AMD EPYC, Intel Xeon).", "HSE06 band edges of PbS, at listed points and over the zone, in our DFT code (2 atoms): 9 s on 16 vCPUs (AMD EPYC).", "HSE06 band edges of PbS over the zone, without and with spin–orbit coupling, each started from r²SCAN, in our DFT code (2 atoms): 54 s on 16 vCPUs (Intel Xeon)."]}